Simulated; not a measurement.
{"material": "Fd-3m MgAl₂O₄(100) on Fm-3m CaSe(100)", "family": "junctions of semiconductors and insulators", "design": {"substrate": "CaSe", "film": "MgAl2O4", "fit": 1}, "method": "One abrupt interface between two stoichiometric slabs in vacuum, at 0 K, with the film strained to the substrate. Indices are on the axes of each space group's standard setting. Each crystal was relaxed beforehand in r²SCAN+rVV10 in VASP. The learned potential PET-MAD ranked its faces and endings, and with D3 chose the arrangement, and but for magnetic metals and some other magnets set the film's thinning and inner displacements and each slab's far face, which DFT holds as they are. r²SCAN+rVV10 in our DFT code (PAW, 480 eV, dipole correction) relaxed up to 6 Å on each side of the interface, and the same atoms of each slab alone, for up to three pairs of endings. The values are those of the pair with the highest work of separation less the cost of its two cuts, which is the potential's less what the bare slabs gain in DFT. That pair's bare film is then compared, by its shape, with a table, made once beforehand, of the substrates that this library's calculations relaxed for the same cut of its face. Here the most like of them lies clearly above the lowest in a cell that tiles this one, of those with no more paired anions. So the film is also started from that lowest slab, strained to fit, and relaxed and run in the same way as the search's. It ends 0.83 J/m² lower, so the work of separation, the film's bare levels and the dipole are that film's. The field that carries the film's band edges to the interface in the joined cell is still fitted with the search's own film. Band edges are those of the unstrained bulk crystals in HSE06, plus any spin–orbit shift, lined up by the atoms' potentials in each slab's middle, and followed to the interface along any field there. The spin–orbit shifts of CaSe are from r²SCAN in VASP.", "check_against_measurements": {"summary": "The valence offsets were compared with published measurements on 103 pairs, whatever face was measured, and the conduction offsets on 40, many of them derived from measured gaps. They were 0.91 and 0.93 eV off (root mean square). Half of the valence offsets were within 0.38 eV, but 19 missed by over 1 eV, and the worst by 3.9 eV. Sorted afterwards, those with a face that is said to be made neutral by a partly filled plane, or with a warning of a field, did no better than predicting no change, and those with a gap of over 6 eV were about 1.2 eV off. The work and the dipole are unchecked. About a fifth of the library was added after this comparison: most of its magnets, ordered alloys and semimetals, every crystal of over 24 atoms, and those with Pr, Nd or a noble gas.", "properties": {"valence offset": {"bar": "missed, with a mean error in a change of 0.92 eV, against a bar of 0.35 and 1.76 for predicting no change", "least_change_taken_as_resolved": "0.95 eV"}, "conduction offset": {"bar": "missed, with a mean error in a change of 0.70 eV, against a bar of 0.35 and 1.42 for predicting no change", "least_change_taken_as_resolved": "0.95 eV"}}}, "known_limit": "Our DFT code often warns that a k-mesh, which is shifted off Γ, lacks the crystal's symmetry. For 107 bulk crystals with that warning, the HSE06 gaps were within 0.1 eV of VASP's. Its effect on the slabs is untested.", "warnings": ["Nothing tests how far the two crystals would react in time, or whether this interface could be grown. Other faces, endings or oxygen contents can give very different values."], "caution": "Some of these results are doubtful; see the notes after them.", "substrate": {"formula": "CaSe", "space_group": "Fm-3m", "lattice_lengths_A": [5.92, 5.92, 5.92], "face": "(100)", "cells_in_the_ending": 1, "outer_planes_before_relaxing": "CaSe, CaSe at 3.0 Å", "on_the_relaxed_bare_face": "each element's outermost atom lies at a depth of 0.0 Å for Se and 0.1 Å for Ca", "hse06_gap_eV": 2.85, "r2scan_rvv10_gap_without_spin_orbit_coupling_eV": 2.46, "spin_orbit_coupling_included": true, "bare_ionisation_energy_eV": 5.03, "bare_electron_affinity_eV": 2.19}, "film": {"formula": "MgAl2O4", "space_group": "Fd-3m", "lattice_lengths_A": [8.062, 8.062, 8.062], "face": "(100)", "cells_in_the_ending": 1, "outer_planes_before_relaxing": "AlO₂, Mg at 1.1 Å, Al₂O₄ at 2.1 Å (the cut goes through a plane of Al₂O₄, and leaves it partly filled, with AlO₂)", "on_the_relaxed_bare_face": "each element's outermost atom lies at a depth of 0.0 Å for O, 1.0 Å for Al and 1.3 Å for Mg", "note": "The lattice lengths are the unstrained crystal's, and the bare levels the strained film's.", "hse06_gap_eV": 7.27, "r2scan_rvv10_gap_without_spin_orbit_coupling_eV": 6.22, "spin_orbit_coupling_included": false, "bare_ionisation_energy_eV": 8.86, "bare_electron_affinity_eV": 1.59}, "fit": "1 cell of MgAl₂O₄(100) on 2 of CaSe(100), with [01-1] along [001], in 35.1 Å² and 91 atoms; the film is strained by +3.9% and +3.9% in the plane and −4.3% along its normal", "values": {"valence_offset_eV": null, "conduction_offset_eV": null, "work_of_separation_J_per_m2": null, "shortest_distance_across_A": null, "interface_dipole_eV": null, "alignment": null}, "standard_errors": {}, "definitions": {"valence_offset_eV": "The film's valence edge less the substrate's.", "conduction_offset_eV": "The film's conduction edge less the substrate's.", "work_of_separation_J_per_m2": "The energy to part the interface into two relaxed slabs, with the film still strained.", "shortest_distance_across_A": "The shortest distance between an atom of the substrate and one of the film.", "interface_dipole_eV": "How far joining raises the film's levels against the substrate's, from where a common vacuum level puts them."}, "search": ["CaSe ends, before relaxing and in one cell of its face, in CaSe, CaSe at 3.0 Å", "MgAl₂O₄ ends, before relaxing and in one cell of its face, in AlO₂, Mg at 1.1 Å, Al₂O₄ at 2.1 Å (the cut goes through a plane of Al₂O₄, and leaves it partly filled, with AlO₂)"], "other_endings": [], "bonding": null, "structure": {"cell_A": [[4.186, 4.186, 0.0], [-4.186, 4.186, 0.0], [0.0, 0.0, 51.2]], "symbols": "Ca Se Ca Se Ca Se Ca Se Ca Se Ca Se Ca Se Ca Se Ca Se Ca Se Ca Se Ca Se Ca Se Ca Se O Al O Mg O O Al Al O O Mg O O Al Al O O Mg O O Al Al O O Mg O O Al Al O O Mg O O Al Al O O Mg O O Al Al O O Mg O O Al Al O O Mg O O Al Al O O Mg O Al O", "substrate_atoms": 28, "positions_from_the_learned_potential_A": [[0.0, 8.37, 6.93], [-2.09, 6.28, 6.82], [-2.09, 6.28, 9.79], [4.18, 4.19, 9.83], [0.0, 0.0, 12.77], [2.09, 2.09, 12.77], [2.09, 2.09, 15.73], [0.0, 0.0, 15.73], [0.0, 0.0, 18.69], [2.09, 2.09, 18.69], [2.08, 2.11, 21.68], [-4.17, 4.18, 21.6], [-4.07, 4.16, 24.51], [2.1, 2.16, 24.77], [0.0, 4.19, 6.93], [2.09, 6.28, 6.82], [-2.09, 2.09, 9.79], [-0.0, 4.19, 9.83], [0.0, 4.19, 12.77], [2.09, 6.28, 12.77], [-2.09, 2.09, 15.73], [0.0, 4.19, 15.73], [0.0, 4.19, 18.69], [2.09, 6.28, 18.69], [2.1, 6.26, 21.61], [-0.02, 4.19, 21.64], [-0.08, 4.22, 24.61], [-2.07, 2.1, 24.6], [0.36, 3.23, 44.38], [-0.08, 4.7, 43.75], [-0.81, 6.22, 43.86], [1.37, 2.07, 43.29], [-2.26, 2.61, 42.17], [0.33, 4.91, 42.03], [0.03, 7.01, 42.16], [2.23, 5.01, 41.85], [2.3, 3.1, 41.9], [-0.02, 0.64, 42.12], [-1.0, 3.74, 41.08], [2.43, 4.84, 40.06], [-0.02, 7.16, 40.21], [0.18, 0.72, 40.13], [2.23, 2.83, 40.09], [-2.09, 5.04, 40.07], [0.28, 2.67, 40.04], [1.15, 5.99, 39.13], [2.1, 2.67, 38.23], [0.29, 0.86, 38.23], [0.15, 2.81, 38.18], [-1.95, 4.91, 38.18], [-1.8, 2.95, 38.12], [0.0, 4.77, 38.12], [3.29, 3.86, 37.21], [-1.81, 4.76, 36.3], [0.01, 2.96, 36.3], [0.15, 4.91, 36.25], [-1.95, 2.81, 36.25], [2.1, 5.05, 36.2], [0.29, 6.86, 36.2], [1.19, 1.77, 35.29], [-2.09, 2.67, 34.38], [0.29, 5.05, 34.37], [0.15, 7.0, 34.32], [2.24, 4.91, 34.32], [2.38, 2.95, 34.27], [0.0, 0.58, 34.27], [-0.9, 3.86, 33.36], [2.38, 4.76, 32.45], [0.01, 7.14, 32.45], [0.15, 0.72, 32.39], [2.24, 2.81, 32.39], [-2.08, 5.05, 32.34], [0.29, 2.67, 32.34], [1.15, 5.91, 31.43], [2.11, 2.67, 30.5], [0.3, 0.84, 30.53], [0.15, 2.8, 30.47], [-1.95, 4.93, 30.47], [-1.82, 2.98, 30.53], [-0.01, 4.72, 30.37], [3.35, 3.82, 29.44], [-1.87, 4.71, 28.52], [-0.09, 2.84, 28.62], [0.1, 4.88, 28.45], [-2.05, 2.79, 28.76], [2.16, 5.12, 28.5], [0.35, 6.74, 28.56], [0.98, 1.61, 27.44], [0.54, 4.46, 26.71], [2.23, 4.88, 26.71], [-0.26, 0.44, 26.58]], "relaxed_positions_A": [[0.0, 8.37, 6.93], [-2.09, 6.28, 6.82], [-2.09, 6.28, 9.79], [4.18, 4.19, 9.83], [0.0, 0.0, 12.77], [2.09, 2.09, 12.77], [2.09, 2.09, 15.73], [0.0, 0.0, 15.73], [0.0, 0.0, 18.69], [2.09, 2.09, 18.69], [2.08, 2.11, 21.69], [-4.17, 4.18, 21.59], [-4.08, 4.16, 24.5], [2.09, 2.16, 24.73], [0.0, 4.19, 6.93], [2.09, 6.28, 6.82], [-2.09, 2.09, 9.79], [-0.0, 4.19, 9.83], [0.0, 4.19, 12.77], [2.09, 6.28, 12.77], [-2.09, 2.09, 15.73], [0.0, 4.19, 15.73], [0.0, 4.19, 18.69], [2.09, 6.28, 18.69], [2.1, 6.26, 21.62], [-0.01, 4.2, 21.64], [-0.08, 4.24, 24.62], [-2.07, 2.11, 24.6], [0.36, 3.23, 44.4], [-0.07, 4.69, 43.78], [-0.81, 6.22, 43.88], [1.38, 2.07, 43.31], [-2.26, 2.61, 42.19], [0.34, 4.9, 42.05], [0.03, 7.01, 42.18], [2.23, 5.0, 41.87], [2.31, 3.1, 41.92], [-0.02, 0.63, 42.14], [-1.0, 3.73, 41.1], [2.43, 4.84, 40.08], [-0.01, 7.16, 40.23], [0.19, 0.72, 40.15], [2.23, 2.83, 40.11], [-2.08, 5.04, 40.09], [0.28, 2.66, 40.06], [1.15, 5.99, 39.15], [2.1, 2.67, 38.25], [0.29, 0.85, 38.25], [0.15, 2.81, 38.2], [-1.94, 4.9, 38.2], [-1.8, 2.95, 38.14], [0.01, 4.76, 38.14], [3.29, 3.86, 37.23], [-1.8, 4.76, 36.32], [0.01, 2.95, 36.32], [0.15, 4.9, 36.27], [-1.94, 2.81, 36.27], [2.11, 5.05, 36.22], [0.29, 6.85, 36.22], [1.2, 1.76, 35.31], [-2.09, 2.67, 34.4], [0.29, 5.04, 34.4], [0.15, 7.0, 34.34], [2.24, 4.9, 34.34], [2.39, 2.95, 34.29], [0.01, 0.58, 34.29], [-0.9, 3.86, 33.38], [2.38, 4.76, 32.47], [0.01, 7.14, 32.47], [0.15, 0.72, 32.41], [2.24, 2.81, 32.41], [-2.08, 5.05, 32.36], [0.29, 2.67, 32.36], [1.15, 5.91, 31.46], [2.11, 2.67, 30.52], [0.3, 0.84, 30.54], [0.15, 2.79, 30.49], [-1.94, 4.92, 30.49], [-1.82, 2.97, 30.54], [-0.01, 4.72, 30.39], [3.36, 3.81, 29.46], [-1.87, 4.71, 28.54], [-0.09, 2.85, 28.63], [0.1, 4.87, 28.47], [-2.04, 2.79, 28.77], [2.16, 5.1, 28.51], [0.35, 6.73, 28.56], [0.98, 1.6, 27.46], [0.54, 4.46, 26.71], [2.23, 4.89, 26.72], [-0.27, 0.45, 26.57]], "largest_force_eV_per_A": 0.071}, "notes_on_the_results": {"warnings": ["MgAl₂O₄'s bare levels, and so the dipole, are those of its partly filled plane, and may be far from a real surface's. So may the line-up, where the crystals hardly bond.", "Alone, the slab of MgAl₂O₄ has rearranged, moving an atom of O by 2.8 Å. Its bare levels are that slab's, and the work is measured against it.", "The joined cell is the search's own, and wasn't started again from the lower bare film, so it may not be the lowest. A lower one would have a higher work, and could have another line-up and dipole.", "The comparison with measurements had each search's own bare slabs and joined cell, so it doesn't test a work that is found this way."], "why_null": "Values of valence_offset_eV, conduction_offset_eV, work_of_separation_J_per_m2, shortest_distance_across_A, interface_dipole_eV, alignment and bonding that aren't known to be sound are left out."}, "run_times": ["structure search with the learned potential PET-MAD and D3 (91 atoms): 289 s on 16 vCPUs (AMD EPYC).", "r²SCAN+rVV10 potentials and edges of a bulk crystal in our DFT code, 2 runs (2 to 14 atoms): 4 to 9 s each on 16 vCPUs (AMD EPYC).", "HSE06 band edges of a bulk crystal in our DFT code, 2 runs (2 to 14 atoms): 5 to 11 s each on 16 vCPUs (AMD EPYC, Intel Xeon).", "r²SCAN+rVV10 relaxation of a slab in our DFT code, 3 runs (28 to 91 atoms): 26 to 240 s each on 16 vCPUs (Intel Xeon).", "r²SCAN+rVV10 single point of a slab in our DFT code, 3 runs (28 to 91 atoms): 26 to 128 s each on 16 vCPUs (AMD EPYC, Intel Xeon).", "r²SCAN+rVV10 relaxation of the film that starts from the table's slab in our DFT code (63 atoms): 173 s on 16 vCPUs (Intel Xeon).", "r²SCAN+rVV10 single point of the film that starts from the table's slab in our DFT code (63 atoms): 58 s on 16 vCPUs (Intel Xeon).", "HSE06 band edges of CaSe, at listed points and over the zone, in our DFT code (2 atoms): 10 s on 16 vCPUs (Intel Xeon).", "HSE06 band edges of MgAl₂O₄, at listed points and over the zone, in our DFT code (14 atoms): 17 s on 16 vCPUs (AMD EPYC)."]}